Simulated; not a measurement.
{"formula": "TlCO3", "space_group": "R-3", "property": "effective masses", "method": {"name": "r²SCAN without spin–orbit coupling or phonons, as the bare bands' conductivity masses, averaged over each edge's carriers at 300 K", "program": "The DFT code and BoltzTraP2 26.3.1", "known_error": "We have no test on bands as narrow as its holes', whose masses depend strongly on the functional, and whose real carriers often hop as small polarons, while in our tests the electrons' masses of 12 semiconductors were 8% off HSE06's."}, "notes": ["A carrier's mass is the harmonic mean over directions.", "The distance to the next band is the least at one k-point, among the states within 0.1 eV of the edge.", "Coordinates of k are in the reciprocal axes of the conventional cell.", "The remaining notes are on the crystal's structure and ground state.", "The gap in r²SCAN is typically 20 to 30% too narrow, by our tests."], "values": {"electron_mass_mₑ": 0.82, "electron_masses_by_direction_mₑ": {"in the ab plane": 0.65, "along c": 1.7}, "electron_density_of_states_mass_mₑ": 0.85, "effective_density_of_conduction_states_at_300_K_per_cm3": 2e+19, "conduction_bottom_at": "zone-boundary point k = (0, 0, 1.5)", "distance_to_the_next_conduction_band_eV": 3.21, "hole_mass_mₑ": 3.0, "hole_masses_by_direction_mₑ": {"in the ab plane": 3.0, "along c": 3.2}, "hole_density_of_states_mass_mₑ": 8.4, "effective_density_of_valence_states_at_300_K_per_cm3": 6.1e+20, "valence_top_at": "zone-boundary point k = (0, 0.5, 1)", "distance_to_the_next_valence_band_eV": 0.09}, "structure": {"cell": {"a": 5.027, "c": 20.104}, "sites": [["Tl", "3a", 0, 0, 0], ["Tl", "3b", 0, 0, 0.5], ["C", "6c", 0, 0, 0.2288], ["O", "18f", 0.0092, 0.2603, 0.2303]], "relaxed_in": "r²SCAN", "starting_structure": "a guess, made by putting other elements into another crystal's structure, and relaxing or resizing it with learned potentials"}, "ground_state": {"method": "r²SCAN", "program": "dft", "energy_above_hull_meV_per_atom": 0, "magnetic_order": "none"}, "run_times": {"this_property": ["r²SCAN single point with band energies (10 atoms, 81 k-points, bands at 56 k-points): 11 s on 4 vCPUs (Intel Xeon).", "r²SCAN single point with band energies, 4 runs (10 atoms, 81 k-points): from 6 s to 9 s (both of those: bands at 320 k-points) on 16 vCPUs (AMD EPYC), summing to 30 s.", "BoltzTraP2, band interpolation and Boltzmann transport (10 atoms, 4 bands, 579 irreducible k-points): 7 s on 4 vCPUs (Intel Xeon).", "Together these used 9.2 vCPU-minutes."]}}